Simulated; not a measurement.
{"formula": "CaPtAl3", "space_group": "Pnma", "property": "plasma frequency and Fermi velocity", "method": {"name": "r²SCAN", "program": "The DFT code and BoltzTraP2 26.3.1", "known_error": "In our tests on 28 metals, its plasma frequencies missed the measured ones by 13% in the median and were mostly too high, most of all in the magnets Fe and FeSn, at 1.7 and 2.6 times the measured."}, "notes": ["BoltzTraP2 interpolated the bands from 1665 irreducible k-points. The sums over the Fermi surface are at 300 K, without spin–orbit coupling. The plasma frequency is Drude's, unscreened. All electrons are taken to have one mean free path λ, which isn't calculated. Correlations that make electrons heavier are left out."], "structure": {"cell": {"a": 8.337, "b": 4.174, "c": 11.108}, "sites": [["Ca", "4c", 0.1847, 0.25, 0.0076], ["Pt", "4c", 0.1158, 0.25, 0.3602], ["Al", "4c", 0.0553, 0.25, 0.5857], ["Al", "4c", 0.3482, 0.25, 0.7218], ["Al", "4c", 0.3918, 0.25, 0.2812]], "relaxed_in": "r²SCAN", "starting_structure": "a guess, made by putting other elements into a known structure and scaling its cell"}, "values": {"plasma_frequency_eV": 3.62, "rms_fermi_velocity_1e5_m_per_s": 5.8, "resistivity_times_mean_free_path_1e-16_ohm_m2": 22.9, "lowest_plasma_frequency_eV": 2.75, "highest_plasma_frequency_eV": 4.72, "resistivity_times_mean_free_path_along_best_axis_1e-16_ohm_m2": 14.2, "resistivity_times_mean_free_path_along_worst_axis_1e-16_ohm_m2": 35.4}, "ground_state": {"method": "r²SCAN", "program": "dft", "energy_above_hull_meV_per_atom": 68, "magnetic_order": "none"}, "notes_on_the_results": {"notes": ["The plasma frequency is 4.72 eV along b, 3.08 along a and 2.75 along c, with a root mean square of 3.62. On their own k-mesh, these sums have 0.29 states per eV and atom at the Fermi level.", "The resistivity times λ is 14.2 × 10⁻¹⁶ Ω m² along b, 30.7 along a and 35.4 along c, with a harmonic mean of 22.9."]}, "run_times": {"this_property": ["r²SCAN single point with band energies, 10 runs (20 atoms, 120 k-points): from 14 s (bands at 46 k-points) to 54 s (bands at 685 k-points) on 16 vCPUs (Intel Xeon), summing to 5.8 min.", "BoltzTraP2, band interpolation and Boltzmann transport, 5 runs (20 atoms, 12 bands): from 5 s (46 irreducible k-points) to 17 s (1,665 irreducible k-points) on 4 vCPUs (AMD EPYC), summing to 38 s.", "Together these used 95 vCPU-minutes."]}}